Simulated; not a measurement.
{"property": "local vibrational modes of a defect", "host": "Hf₀.₅Zr₀.₅O₂ in hafnia's polar orthorhombic form, with Hf and Zr in alternate (001) planes", "formula": "HfZrO4", "defect": "Y on a site of Hf paired with an interstitial H", "symbol": "Y_Hf–H_i", "charge": "0", "space_group_of_the_host": "Pc", "series": ["Local modes of an interstitial H paired with another defect, in Hf₀.₅Zr₀.₅O₂ in hafnia's polar orthorhombic form, with Hf and Zr in alternate (001) planes", "Local modes of Y_Hf–H_i in Hf₀.₅Zr₀.₅O₂ in hafnia's polar orthorhombic form, with Hf and Zr in alternate (001) planes, by charge", "Local modes of Y_Hf–H_i(0) across hosts"], "method": "Every value is calculated by DFT, and not measured, in the plane-wave PAW program VASP 6.6.1, and is in the meta-GGA r²SCAN unless it's under another method's name. The cell has 96 sites, on the lattice of r²SCAN in our DFT code, with one mean-value k-point, a cutoff of 500 eV and the PAW files H_GW, Hf_sv_GW, O_GW_new, Y_sv and Zr_sv_GW. Each run began with a rough one in PBEsol. The form and spin that it starts from were the lowest at this charge in HSE06, in a search of many sites, shapes and spins in our DFT code, on an earlier build, in which this charge is stable for some Fermi levels. That leaves out states whose carrier spreads into the host's bands. Such a search misses a lower form in about 4% of cases. r²SCAN relaxed that start, and moved the light atom (H#1) by ±0.02 Å along three axes. The other force constants began as the perfect supercell's in r²SCAN, with guessed springs for new bonds. Those that a local mode needs were then calculated, by further moves along it, until at least 95% of it lay along calculated moves. That analysis is by our own code. To compare methods, the screened hybrid HSE06 and the GGAs PBEsol and RPBE were each set to relax the defect in that cell, and to move it there along the highest of those modes, up to three (only the highest of a degenerate set), allowing for a small change in their shape. All keep that one lattice. Each method's own would change its values. A stretch's anharmonic levels solve Schrödinger's equation on r²SCAN's curve along that mode alone. That leaves out its coupling to bends, rotation and the neighbours' own motion, which matters most for H between two atoms or in a strong hydrogen bond. There is no dispersion term, spin–orbit coupling, temperature or zero-point expansion of the lattice.", "lab_check": "For modes of H, r²SCAN passed a check against 43 measured lines, mostly stretches, in Si, Ge, III–V and II–VI compounds and oxides. Taking the anharmonic fundamental where one is given, it was 3.3% off on average and 12% at worst, and its changes between defects in one host were 15% off, with the right sign in all 61 that were over 3%. Ten of those stretches have only a harmonic value, which was 5% too high on average. With the same anharmonic shifts, HSE06 was about 4% off (mostly too high), PBEsol 6% (mostly too low) and RPBE 3%. Over both H and heavier atoms, 45 isotope shifts were 4.6% off. Most of the measured lines were read in abstracts, reviews and tables, and no mode in a gap of the host's bands was among them.", "known_error": "In 95 defects in oxides, nitrides and other crystals with wide gaps, a cell of about twice this size changed local modes by 0.5% on average and 2.6% at most, but for one that relaxed otherwise. A 2×2×2 k-mesh changed those of about 120 defects by 0.2% on average and 3% at most. Harder PAW files at 950 eV changed 115 defects' modes by 0.5% on average and 7% at most. Moving every atom changed three defects' by at most 0.2%. A mode near a band's edge can count as local in one cell and not in another, and one can be missed if it's weakly localised, above all in a gap, or if it lies mostly on a displaced neighbour. Under 1,000 cm⁻¹ HSE06's values, which come from its forces, are now and then rough. ", "definitions": "A local mode here lies outside the perfect crystal's phonon bands (over 1% above their top, or in a gap and 2.5% clear of them), and has at least 30% of its kinetic energy on the light atoms and their neighbours. The defect's other atoms may have modes of their own, which are given apart, and only where they were calculated and lie over 2% above the bands. The point group is that of the atoms within about 3 Å of the defect, to 0.05 Å. Modes that it makes degenerate are given as one, at their mean, since the cell's shape and its k-points can split them, and can lower the point group too. Wavenumbers are harmonic unless they're called anharmonic, and are for each element's commonest isotope. Whether a mode shows in infrared absorption or Raman scattering isn't calculated. A light atom's force constants and own wavenumbers are with every other atom held, along its three principal axes, and aren't lines of a spectrum. Its quartiles are those of the wavenumbers among which its kinetic energy along that axis is shared once all atoms move. Inside the host's bands these are rough, since they rest mostly on the perfect crystal's force constants, and are no sharp lines. A small v is a vacancy.", "structure_in_r²SCAN": {"shape": "One Y lies on a 7-fold site of Hf, with 7 O at 2.15 to 2.34 Å and 1 H at 2.78 Å. One H lies between the sites, with 1 O at 0.97 Å. Those two atoms are 2.78 Å apart.", "point_group": "C1", "atoms_Å": {"H#1": "0.000 0.000 0.000", "O#2": "-0.719 0.561 -0.338", "Zr#3": "-0.310 -0.516 -2.348", "Hf#4": "0.080 2.412 0.345", "Y#5": "-2.716 -0.453 0.353", "O#6": "1.068 -1.360 -0.945"}, "largest_force_left_eV/Å": 0.002}, "electrons_in_r²SCAN": {"net_spin_μB": 0, "least_gap_within_one_spin_at_the_k_point_eV": 4.68, "energies_of_other_net_spins_above_it_unrelaxed_eV": {"2 μB": 4.69}}, "top_of_the_host's_phonon_bands_in_r²SCAN": "784 cm⁻¹, from the force constants of a perfect cell of 144 sites. Those lack the long-range field of the longest longitudinal optical waves, which may lie higher, or in a gap. Without that field a gap among the optical bands can also close, and a mode in it then isn't listed.", "local_modes": [{"r²SCAN_wavenumber_cm⁻¹": 3587, "degeneracy": 1, "lies": "358% above the host's phonon bands", "motion": "It mainly stretches O#2–H#1.", "shares_of_its_kinetic_energy": {"H#1": 0.94, "O#2": 0.06}, "moves_for_a_longest_of_1": {"H#1": "0.73 -0.57 0.37", "O#2": "-0.04 0.04 -0.02"}, "changes_of_bonds_with_those_moves": {"H#1–O#2": 1.06, "H#1–Zr#3": 0.33, "H#1–Hf#4": 0.49}, "isotopes_in_r²SCAN": [{"change": "D in place of H at H#1", "wavenumber_cm⁻¹": 2608, "shift_cm⁻¹": -979.3, "ratio_of_H's_to_D's": 1.376}, {"change": "¹⁸O in place of ¹⁶O at O#2", "wavenumber_cm⁻¹": 3576, "shift_cm⁻¹": -11.1}], "anharmonic_in_r²SCAN": {"fundamental_cm⁻¹": 3403, "change_from_the_harmonic_%": -5.1, "first_overtone_cm⁻¹": 6614, "fundamental_with_D_cm⁻¹": 2511, "ratio_of_H's_to_D's": 1.355, "change_in_O#2–H#1_in_Å_and_energy_in_eV": ["-0.253 2.916", "-0.127 0.497", "0.000 0.000", "0.127 0.269", "0.253 0.818", "0.380 1.416", "0.507 1.962"]}, "by_method_cm⁻¹": {"r²SCAN": 3587, "HSE06": 3661, "PBEsol": 3373, "RPBE": 3495}, "methods'_range_as_%_of_their_mean": 8.2}, {"r²SCAN_wavenumber_cm⁻¹": 955, "degeneracy": 1, "lies": "22% above the host's phonon bands", "motion": "H#1 moves across its bond to O#2: a bend, or wag.", "shares_of_its_kinetic_energy": {"H#1": 0.92, "O#2": 0.04}, "moves_for_a_longest_of_1": {"H#1": "-0.33 -0.77 -0.55", "O#2": "0.02 0.04 0.02"}, "changes_of_bonds_with_those_moves": {"H#1–Zr#3": -0.75, "H#1–Hf#4": 0.85}, "isotopes_in_r²SCAN": [{"change": "D in place of H at H#1", "no_value": "It then mixes with other modes, or no longer counts as local."}, {"change": "¹⁸O in place of ¹⁶O at O#2", "wavenumber_cm⁻¹": 953, "shift_cm⁻¹": -2.1}], "by_method_cm⁻¹": {"r²SCAN": 955, "HSE06": 974, "PBEsol": 921, "RPBE": 928}, "methods'_range_as_%_of_their_mean": 5.6}], "light_atoms_in_r²SCAN": [{"atom": "H#1", "neighbours_Å": {"O#2": 0.972, "Zr#3": 2.424, "Hf#4": 2.438}, "nearest_N_O_or_F_that_it_faces": "O#6, at 1.97 Å from it and 2.69 Å from O#2, with an angle of 129° at the H", "principal_axes": [{"axis": "-0.73 0.57 -0.37", "force_constant_eV/Å²": 45.0, "own_wavenumber_cm⁻¹": 3486, "quartiles_cm⁻¹": [3590, 3590, 3590]}, {"axis": "0.33 0.77 0.55", "force_constant_eV/Å²": 3.2, "own_wavenumber_cm⁻¹": 929, "quartiles_cm⁻¹": [950, 950, 950]}, {"axis": "0.60 0.28 -0.75", "force_constant_eV/Å²": 1.9, "own_wavenumber_cm⁻¹": 716, "quartiles_cm⁻¹": [710, 760, 760]}], "harmonic_zero_point_energy_saved_by_D_meV": 91}], "bonds_by_method_Å": {"H#1–O#2": {"r²SCAN": 0.972, "HSE06": 0.969, "PBEsol": 0.991, "RPBE": 0.979}, "H#1···O#6": {"r²SCAN": 1.971, "HSE06": 1.974, "PBEsol": 1.912, "RPBE": 1.949}}, "host_crystal": {"primitive_cell_Å": ["0.0000 5.0511 0.0000", "-0.0077 0.0000 5.0781", "5.2654 0.0000 -0.0080"], "supercell_matrices": {"96 sites": [[0, 0, 2], [1, 2, 0], [-2, 0, 1]]}}, "run_times": ["r²SCAN relaxation, force constants and local modes, in VASP, in the small cell (97 atoms): 6,411 s on 16 vCPUs (AMD EPYC).", "HSE06 relaxation and displacements, in VASP, in the small cell (97 atoms): 7,189 s on 32 vCPUs (AMD EPYC).", "PBEsol relaxation and displacements, in VASP, in the small cell (97 atoms): 899 s on 16 vCPUs (Intel Xeon).", "RPBE relaxation and displacements, in VASP, in the small cell (97 atoms): 604 s on 16 vCPUs (AMD EPYC).", "r²SCAN single point at another spin, in VASP, in the small cell (97 atoms): 382 s on 16 vCPUs (AMD EPYC)."]}